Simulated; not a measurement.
{"property": "how strain changes a point defect's energies", "host": "4H-SiC", "formula": "SiC", "defect": "an interstitial C paired with an interstitial F", "symbol": "C_i–F_i", "method": "Plane-wave PAW DFT, in a supercell of 400 sites with one k-point at Γ, Gaussian smearing of 0.01 eV and no symmetry, at 0 K and without vibrations, dispersion or spin–orbit coupling. Each charge starts from its own lowest site, structure and spin, which a search of many sites, rebonded shapes and random moves had found in r²SCAN and HSE06, without strain and with an older build. HSE06 relaxed the atoms to 0.005 eV/Å without strain, and to 0.01 at each strain of the series. DD-r²SCAN and r²SCAN each moved the atoms again, without strain. Each method has its own lattice and elastic constants, and its cutoff's middle is 510 eV in HSE06, 570 eV in DD-r²SCAN and 570 eV in r²SCAN. DD-r²SCAN is a dielectric-dependent global hybrid on r²SCAN, whose 15.1% of exact exchange is the inverse of r²SCAN's optical permittivity. G₀W₀ gives only the slope of the host's gap, on r²SCAN's orbitals and lattice and among 6×6×2 k-points. Each relaxed cell was searched for lower electronic states, with an open shell's net spin held. A strained one starts from the unstrained structure and magnetic order, so another form may come lower under strain. Dipoles come from the stress less the perfect supercell's, averaged over the defect's own symmetry. Charged formation energies have Kumagai and Oba's correction, with r²SCAN's static permittivity and its slope in the strain. Their dipoles take the band edge's own slope, in place of the program's estimated offset.", "known_error": "Against measurements, and as a share of their mean size, HSE06 missed the volumes of 12 dopants in Si, Ge, GaAs and diamond by 20% on average, the pressure shifts of 16 levels in Si, Ge, GaAs and InP by 19%, and the traceless dipoles of 6 defects in Si and diamond by 26%, with every clear sign right. Most of those levels' shifts are largely the band's own. No other host was checked, and so no oxide or nitride.", "definitions": "Strain and stress are positive in tension. The conventional cell's a lies along x and its b in the plane of x and y, and tensors are listed as xx, yy, zz, yz, xz and xy. The elastic dipole is minus the formation energy's slope in the strain, with the atoms' chemical potentials fixed. The relaxation volume is that energy's slope in the pressure, where 1 Å³ is 6.24 meV/GPa. It's the crystal's change of volume at a fixed number of sites. An atom's listed neighbours are only its nearest, and may leave out bonds that are over about a tenth longer. A charged defect's values depend on where its electrons go, and have the Fermi level tied to the valence band's top unless they name the conduction band. Where a strain splits either edge, dipoles and slopes take its mean, while the series takes the highest valence state and the lowest conduction one. Under biaxial strain the crystal is a film on the named plane with a free face, and under uniaxial stress a bar along the named direction with free sides, both by linear elasticity. Slopes are for the printed orientation under each equivalent plane or direction. The series takes at each sign the one that lowers the energy most, as if the defect could turn. Each charge is oriented and turned by itself, so the difference of two charges' printed slopes needn't be a level's. The values hold only for the printed form and its copies under the host's symmetry. Any form on an unlike site or along an unlike bond (basal instead of along c, or the reverse) wasn't strained, though it can lie close in energy and have slopes of the other sign.", "notes": ["At the charge -1: Another spin lay close in the search, so the spin is uncertain.", "By the search it can also take the charge 0, +1 and +3, at which it wasn't strained."], "host_crystal": {"space_group": "P6_3mc", "a_b_c_Å": {"HSE06": [3.073, 3.073, 10.056], "DD-r²SCAN": [3.069, 3.069, 10.048], "r²SCAN": [3.078, 3.078, 10.077]}, "volume_per_atom_Å3": {"HSE06": 10.28, "DD-r²SCAN": 10.25, "r²SCAN": 10.33}, "bulk_modulus_GPa": {"HSE06": 232, "DD-r²SCAN": 235, "r²SCAN": 227}, "elastic_constants_in_HSE06_GPa": {"C11": 528, "C12": 115, "C13": 57, "C33": 577, "C44": 171, "C66": 207}, "band_gap_eV": {"HSE06": 3.15, "DD-r²SCAN": 3.51, "r²SCAN": 2.61}, "gap_under_pressure_meV_per_GPa": {"HSE06": 2.3, "DD-r²SCAN": 3.0, "r²SCAN": 2.3, "G₀W₀": 4.4}, "dipole_to_add_per_unit_charge_for_the_conduction_band_in_HSE06_eV": [-2.6, -2.6, 6.8, 0.0, 0.0, 0.0]}, "states": [{"charge": -1, "net_spin_μB": 0, "structure_in_HSE06": {"point_group_within_0.1_Å": "m", "in_words": "One F lies between the sites, with 4 Si at 1.89 to 2.09 Å. One C has 1 C at 1.37 Å, 2 Si at 1.84 to 1.88 Å and 1 Si at 2.05 Å, and lies 0.78 Å from a site of C, which in the perfect crystal has 4 neighbours at a mean 1.88 Å. A second has the same distances.", "nearest_atoms_Å": ["F 0.00 -1.15 0.98", "C -0.68 0.57 -0.49", "C 0.68 0.57 -0.49", "Si -1.74 -0.58 0.49", "Si 1.74 -0.58 0.49", "Si 0.00 0.46 -2.23", "Si 0.00 -1.40 2.91", "Si 0.00 2.27 0.43", "Si 0.00 -3.16 0.41"]}, "Bader_charges_and_volumes_in_HSE06": "F -0.99 e and 7.8 Å³; C -1.50 e and 11.1 Å³; C -1.50 e and 11.1 Å³; the perfect host's C -2.87 e and 16.3 Å³; the perfect host's Si +2.87 e and 4.3 Å³", "elastic_dipole_eV": {"HSE06": [33.9, 17.2, 24.2, -0.2, 0.0, 0.0], "DD-r²SCAN": [35.1, 17.5, 24.5, -0.3, 0.0, 0.0], "r²SCAN": [34.6, 17.2, 23.6, -0.4, 0.0, 0.0]}, "relaxation_volume_Å3": {"HSE06": 17.3, "DD-r²SCAN": 17.5, "r²SCAN": 17.8}, "relaxation_volume_with_the_Fermi_level_at_the_conduction_band_Å3": {"HSE06": 16.9, "DD-r²SCAN": 17.0, "r²SCAN": 17.4}, "slopes_of_the_formation_energy": {"meV_per_%_of_biaxial_strain": {"(0 0 1)": {"HSE06": -462, "DD-r²SCAN": -481, "r²SCAN": -476}}, "meV_per_%_of_strain_under_uniaxial_stress": {"[1 0 0]": {"HSE06": -284, "DD-r²SCAN": -298, "r²SCAN": -295}, "[1 1 0], [0 1 0]": {"HSE06": -133, "DD-r²SCAN": -139, "r²SCAN": -139}}}}, {"charge": -2, "net_spin_μB": 1, "structure_in_HSE06": {"point_group_within_0.04_Å": "m", "in_words": "One F lies between the sites, with 4 Si at 1.90 to 2.04 Å and 2 C at 2.28 Å. One C has 1 C at 1.44 Å and 3 Si at 1.79 to 1.93 Å, and lies 0.80 Å from a site of C, which in the perfect crystal has 4 neighbours at a mean 1.88 Å. A second has the same distances. The largest moments, in μB, are 0.23 on C, 0.23 on C and 0.10 on Si.", "nearest_atoms_Å": ["F 0.00 -1.20 0.94", "C -0.72 0.60 -0.47", "C 0.72 0.60 -0.47", "Si 1.73 -0.58 0.44", "Si -1.73 -0.58 0.44", "Si 0.00 0.44 -2.18", "Si 0.00 2.19 0.35", "Si 0.00 -1.41 2.86", "Si 0.00 -3.16 0.37", "C 1.65 -0.53 2.36", "C -1.65 -0.53 2.36"]}, "Bader_charges_and_volumes_in_HSE06": "F -0.99 e and 7.8 Å³; C -1.79 e and 11.5 Å³; C -1.80 e and 11.5 Å³", "elastic_dipole_eV": {"HSE06": [32.1, 21.3, 24.4, -0.3, 0.0, 0.0], "DD-r²SCAN": [33.6, 21.6, 24.7, -0.3, 0.0, 0.0], "r²SCAN": [32.9, 21.0, 24.0, -0.4, 0.0, 0.0]}, "relaxation_volume_Å3": {"HSE06": 17.9, "DD-r²SCAN": 18.1, "r²SCAN": 18.3}, "relaxation_volume_with_the_Fermi_level_at_the_conduction_band_Å3": {"HSE06": 17.1, "DD-r²SCAN": 17.2, "r²SCAN": 17.6}, "slopes_of_the_formation_energy": {"meV_per_%_of_biaxial_strain": {"(0 0 1)": {"HSE06": -485, "DD-r²SCAN": -506, "r²SCAN": -497}}, "meV_per_%_of_strain_under_uniaxial_stress": {"[1 0 0]": {"HSE06": -258, "DD-r²SCAN": -274, "r²SCAN": -270}, "[1 1 0], [0 1 0]": {"HSE06": -159, "DD-r²SCAN": -166, "r²SCAN": -163}}}}, {"charge": -3, "net_spin_μB": 0, "structure_in_HSE06": {"point_group_within_0.1_Å": "m", "in_words": "One F lies between the sites, with 4 Si at 1.89 to 1.97 Å. One C has 1 C at 1.48 Å and 3 Si at 1.80 to 1.81 Å, and lies 0.60 Å from a site of C, which in the perfect crystal has 4 neighbours at a mean 1.88 Å. One C lies between the sites, with 1 C at 1.48 Å, 1 Si at 1.71 Å and 1 Si at 1.89 Å. The host's other largest moves are Si by 0.39 Å and Si by 0.38 Å.", "nearest_atoms_Å": ["F 0.00 -1.15 -0.98", "C 0.00 1.06 -0.07", "C 0.00 0.09 1.05", "Si 0.00 -1.62 0.93", "Si 1.54 1.46 0.77", "Si -1.54 1.46 0.77", "Si 0.00 0.55 -1.81", "Si 0.00 0.42 2.90", "Si -1.51 -2.15 -1.71", "Si 1.51 -2.15 -1.71"]}, "Bader_charges_and_volumes_in_HSE06": "F -0.98 e and 7.8 Å³; C -2.20 e and 12.3 Å³; C -1.98 e and 11.6 Å³", "elastic_dipole_eV": {"HSE06": [13.5, 41.5, 33.2, -6.0, 0.0, 0.0], "DD-r²SCAN": [13.8, 42.1, 34.3, -6.2, 0.0, 0.0], "r²SCAN": [13.6, 41.2, 33.0, -6.3, 0.5, -0.5]}, "relaxation_volume_Å3": {"HSE06": 20.3, "DD-r²SCAN": 20.5, "r²SCAN": 20.7}, "relaxation_volume_with_the_Fermi_level_at_the_conduction_band_Å3": {"HSE06": 19.2, "DD-r²SCAN": 19.1, "r²SCAN": 19.6}, "slopes_of_the_formation_energy": {"meV_per_%_of_biaxial_strain": {"(0 0 1)": {"HSE06": -484, "DD-r²SCAN": -496, "r²SCAN": -490}}, "meV_per_%_of_strain_under_uniaxial_stress": {"[1 0 0]": {"HSE06": -22, "DD-r²SCAN": -28, "r²SCAN": -30}, "[1 1 0], [0 1 0]": {"HSE06": -276, "DD-r²SCAN": -283, "r²SCAN": -279}}}}], "levels": [{"transition": "(-1/-2)", "above_the_valence_band_eV": {"HSE06": 2.61, "DD-r²SCAN": 2.69, "r²SCAN": 2.14}, "growth_of_its_distance_from_the_valence_band_meV_per_GPa": {"HSE06": 4, "DD-r²SCAN": 4, "r²SCAN": 4}, "growth_of_its_distance_from_the_conduction_band_meV_per_GPa": {"HSE06": -1, "DD-r²SCAN": -1, "r²SCAN": -1}}, {"transition": "(-2/-3)", "above_the_valence_band_eV": {"HSE06": 3.0, "DD-r²SCAN": 3.15, "r²SCAN": 2.55}, "growth_of_its_distance_from_the_valence_band_meV_per_GPa": {"HSE06": 15, "DD-r²SCAN": 15, "r²SCAN": 15}, "growth_of_its_distance_from_the_conduction_band_meV_per_GPa": {"HSE06": -13, "DD-r²SCAN": -12, "r²SCAN": -12}}], "agreement_of_the_methods": "Each of the defect's volumes and slopes has 3 methods. Of the 18 that aren't close to zero, they agree on every sign, and their range is a median 3% of the largest size. They agree on the order of the charges' volumes.", "series_in_HSE06": {"hydrostatic_pressure": {"volume_change_%": [-1.5, 0.0, 1.5], "pressure_GPa": [3.6, 0.0, -3.38], "band_gap_eV": [3.153, 3.146, 3.138], "charge_-1": {"change_in_formation_energy_meV": [381, 0, -372], "mean_distance_from_F_to_its_4_nearest_Si_Å": [1.949, 1.956, 1.963], "mean_distance_from_C_to_its_1_nearest_C_Å": [1.365, 1.366, 1.367]}, "charge_-2": {"change_in_formation_energy_meV": [393, 0, -384], "mean_distance_from_F_to_its_4_nearest_Si_Å": [1.939, 1.947, 1.955], "mean_distance_from_C_to_its_1_nearest_C_Å": [1.442, 1.443, 1.444]}, "charge_-3": {"change_in_formation_energy_meV": [446, 0, -439], "mean_distance_from_F_to_its_4_nearest_Si_Å": [1.934, 1.942, 1.95], "mean_distance_from_C_to_its_1_nearest_C_Å": [1.476, 1.478, 1.479]}, "(-1/-2)_above_the_valence_band_eV": [2.62, 2.608, 2.595], "(-2/-3)_above_the_valence_band_eV": [3.058, 3.005, 2.949]}, "biaxial_strain_on_(0 0 1)": {"strain_%": [-2.0, -1.0, 0.0, 1.0, 2.0], "stress_GPa": [-13.7, -6.58, 0.0, 6.06, 11.62], "volume_change_per_unit_strain": 1.8, "band_gap_eV": [2.986, 3.073, 3.146, 3.145, 3.042], "rise_of_the_valence_top_beyond_its_mean_slope_meV": [13, 3, 0, 64, 161], "charge_-1": {"change_in_formation_energy_meV": [870, 448, 0, -535, -1124], "mean_distance_from_F_to_its_4_nearest_Si_Å": [1.944, 1.949, 1.956, 1.963, 1.971], "mean_distance_from_C_to_its_1_nearest_C_Å": [1.361, 1.363, 1.366, 1.368, 1.369]}, "charge_-2": {"change_in_formation_energy_meV": [933, 476, 0, -613, -1297], "mean_distance_from_F_to_its_4_nearest_Si_Å": [1.931, 1.939, 1.947, 1.956, 1.966], "mean_distance_from_C_to_its_1_nearest_C_Å": [1.437, 1.44, 1.443, 1.445, 1.448]}, "charge_-3": {"change_in_formation_energy_meV": [907, 468, 0, -675, -1459], "mean_distance_from_F_to_its_4_nearest_Si_Å": [1.923, 1.933, 1.942, 1.952, 1.961], "mean_distance_from_C_to_its_1_nearest_C_Å": [1.484, 1.481, 1.478, 1.474, 1.471]}, "(-1/-2)_above_the_valence_band_eV": [2.671, 2.635, 2.608, 2.53, 2.435], "(-2/-3)_above_the_valence_band_eV": [2.979, 2.997, 3.005, 2.943, 2.843]}, "uniaxial_stress_along_[1 0 0]_unless_another_is_named": {"strain_%": [-1.0, 0.0, 1.0], "stress_GPa": [-5.12, 0.0, 4.87], "volume_change_per_unit_strain": 0.71, "band_gap_eV": [3.04, 3.146, 3.069], "rise_of_the_valence_top_beyond_its_mean_slope_meV": [55, 0, 50], "charge_-1": {"direction": ["[1 1 0]", null, "[1 0 0]"], "change_in_formation_energy_meV": [66, 0, -330], "mean_distance_from_F_to_its_4_nearest_Si_Å": [1.953, 1.956, 1.959], "mean_distance_from_C_to_its_1_nearest_C_Å": [1.366, 1.366, 1.369]}, "charge_-2": {"direction": ["[1 1 0]", null, "[1 0 0]"], "change_in_formation_energy_meV": [30, 0, -354], "mean_distance_from_F_to_its_4_nearest_Si_Å": [1.943, 1.947, 1.951], "mean_distance_from_C_to_its_1_nearest_C_Å": [1.443, 1.443, 1.447]}, "charge_-3": {"direction": ["[1 0 0]", null, "[1 1 0]"], "change_in_formation_energy_meV": [-146, 0, -431], "mean_distance_from_F_to_its_4_nearest_Si_Å": [1.939, 1.942, 1.946], "mean_distance_from_C_to_its_1_nearest_C_Å": [1.477, 1.478, 1.476]}, "(-1/-2)_above_the_valence_band_eV": [2.572, 2.608, 2.583], "(-2/-3)_above_the_valence_band_eV": [2.829, 3.005, 2.929]}}, "run_times": ["HSE06 relaxation and search for lower states of the perfect supercell, in the DFT code (400 atoms): 40 s on one H200.", "HSE06 relaxation and search for lower states, in the DFT code, 3 runs (402 atoms): 47 to 54 s each on one H100.", "HSE06 relaxations and searches for lower states under strain of the perfect supercell, in the DFT code, 2 runs (400 atoms): 72 to 78 s each on one H200.", "HSE06 relaxations and searches for lower states under strain of the perfect supercell, in the DFT code, 2 runs (400 atoms): 73 to 140 s each on one H100.", "HSE06 relaxations and searches for lower states under strain, in the DFT code, 3 runs (402 atoms): 286 to 370 s each on one H100.", "DD-r²SCAN relaxation and search for lower states of the perfect supercell, in the DFT code (400 atoms): 55 s on one H200.", "DD-r²SCAN relaxation and search for lower states, in the DFT code, 3 runs (402 atoms): 61 to 82 s each on one H100.", "r²SCAN relaxation and search for lower states of the perfect supercell, in the DFT code (400 atoms): 135 s on 16 vCPUs (AMD EPYC).", "r²SCAN relaxation and search for lower states, in the DFT code, 3 runs (402 atoms): 295 to 548 s each on 16 vCPUs (Intel Xeon 6975P-C)."]}